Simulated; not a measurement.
{"series": "Adsorption of CHF3 on H-ended (100) faces", "what_changes": "the semiconductor", "about": "These values are gathered from the members' own records, and the series may have further members that aren't given here. A pair of members is compared in the methods that have both. The methods disagree on it if two put it in opposite orders, each by more than any stated margin, and it's otherwise too close to tell if one is within that margin. Signs are counted likewise. A percentage is null where the mean size is within the margin. Agreement between methods doesn't show that they're right.", "quantities": [{"quantity": "adsorption energy, in eV", "methods_and_checks": ["Plane-wave PAW DFT, with one adsorbate in a periodic slab's cell. A learned potential proposed the poses, r²SCAN+rVV10 relaxed the best, and the other functionals took its lowest structure, which they relaxed again on metals and left as it was elsewhere, so another form may be lower in them. Each value is for the lowest structure found in which the adsorbate stays whole, counted from the clean slab and the free adsorbate, and is negative for binding. A member that reacted in every start, or in effect in its lowest structure, is missing. Reactions weren't searched for and no barrier was calculated, so a member with no remark on a lower product may be only metastable too. Members can also differ in their cell, as each one's coverage shows, and unlike surfaces in their slab's thickness and in how fully they're ended."], "members": [{"member": "Si(100)-(2×1), with one H on each dimer atom", "note": "0.8 per nm²; no bond to the surface; its class is unchecked against measurements", "r²SCAN+rVV10": -0.2, "rev-vdW-DF2": -0.16, "RPBE-D3": -0.1, "HSE06-D3": -0.16, "ωB97M-V": -0.22}, {"member": "Si₀.₅Ge₀.₅(100)-(2×1), with one H on each dimer atom", "note": "0.8 per nm²; no bond to the surface; its class is unchecked against measurements", "r²SCAN+rVV10": -0.22, "rev-vdW-DF2": -0.17, "RPBE-D3": -0.13, "HSE06-D3": -0.18, "ωB97M-V": -0.23}, {"member": "Ge(100)-(2×1), with one H on each dimer atom", "note": "0.8 per nm²; no bond to the surface; its class is unchecked against measurements", "r²SCAN+rVV10": -0.22, "rev-vdW-DF2": -0.16, "RPBE-D3": -0.13, "HSE06-D3": -0.18, "ωB97M-V": -0.23}], "agreement": {"margin": 0.05, "all methods": {"on_each_member's_sign": {"agree": 3, "disagree": 0}, "on_each_pair's_order": {"agree": 0, "disagree": 0, "too_close_to_tell": 3}}, "rev-vdW-DF2 against r²SCAN+rVV10": {"on_each_member's_sign": {"agree": 3, "disagree": 0}, "on_each_pair's_order": {"agree": 0, "disagree": 0, "too_close_to_tell": 3}, "mean_difference": 0.05, "mean_absolute_difference_as_percent_of_the_mean_size": 23.4, "mean_absolute_difference_in_changes_between_members_as_percent_of_their_mean_size": null}, "RPBE-D3 against r²SCAN+rVV10": {"on_each_member's_sign": {"agree": 3, "disagree": 0}, "on_each_pair's_order": {"agree": 0, "disagree": 0, "too_close_to_tell": 3}, "mean_difference": 0.0933, "mean_absolute_difference_as_percent_of_the_mean_size": 43.8, "mean_absolute_difference_in_changes_between_members_as_percent_of_their_mean_size": null}, "HSE06-D3 against r²SCAN+rVV10": {"on_each_member's_sign": {"agree": 3, "disagree": 0}, "on_each_pair's_order": {"agree": 0, "disagree": 0, "too_close_to_tell": 3}, "mean_difference": 0.04, "mean_absolute_difference_as_percent_of_the_mean_size": 18.8, "mean_absolute_difference_in_changes_between_members_as_percent_of_their_mean_size": null}, "ωB97M-V against r²SCAN+rVV10": {"on_each_member's_sign": {"agree": 3, "disagree": 0}, "on_each_pair's_order": {"agree": 0, "disagree": 0, "too_close_to_tell": 3}, "mean_difference": -0.0133, "mean_absolute_difference_as_percent_of_the_mean_size": 6.2, "mean_absolute_difference_in_changes_between_members_as_percent_of_their_mean_size": null}}}]}